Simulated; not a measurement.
{"series": "Core-level shifts of Al in β-Ga₂O₃", "what_changes": "its site, its partner and the charge", "about": "These values are gathered from the members' own records, and the series may have further members that aren't given here. A pair of members is compared in the methods that have both. The methods disagree on it if two put it in opposite orders, each by more than any stated margin, and it's otherwise too close to tell if one is within that margin. Signs are counted likewise. A percentage is null where the mean size is within the margin. Agreement between methods doesn't show that they're right.", "quantities": [{"quantity": "its Al 2p shift, against the line of Al_Ga(0) in the same crystal, in eV", "methods_and_checks": ["Each is a ΔSCF shift in VASP, with a whole core hole, on r²SCAN's structure in a cell of 170 sites, and is positive for a higher binding energy. A small v is a vacancy. This method missed its lab check: r²SCAN's shifts of hosts' atoms were a mean 56% off those measured for the same bonds at surfaces, at interfaces and in films, mostly too large at charged defects and too small at neutral ones, and its shifts of guests were 89% off. That of Si–H in silicon had the wrong sign, and no metal's line was checked. In our tests on a few gas molecules, the frozen core of this PAW file for Al put two Al 2p shifts a mean 0.15 eV (12%) off all-electron ΔSCF's in PySCF."], "members": [{"member": "Al_Ga–Al_Ga(0)", "note": "The Al has 6 O at 1.88 to 2.01 Å. The site of Ga that holds Al is of kind 2 of 2, which has 6 O at 1.94 to 2.08 Å in the perfect crystal. The site of Ga that holds Al is of kind 2 of 2, which has 6 O at 1.94 to 2.08 Å in the perfect crystal.", "r²SCAN": 0.02, "HSE06": 0.02, "PBEsol": 0.02}, {"member": "Al_Ga–Be_Ga(-1)", "note": "The Al has 6 O at 1.87 to 1.99 Å. The site of Ga that holds Al is of kind 2 of 2, which has 6 O at 1.94 to 2.07 Å in the perfect crystal. The site of Ga that holds Be is of kind 1 of 2, which has 4 O at 1.84 to 1.87 Å in the perfect crystal.", "r²SCAN": -0.4, "HSE06": -0.41, "PBEsol": -0.39}, {"member": "Al_Ga–Ca_Ga(-1)", "note": "The Al has 6 O at 1.82 to 2.00 Å. The site of Ga that holds Ca is of kind 2 of 2, which has 6 O at 1.94 to 2.07 Å in the perfect crystal. The site of Ga that holds Al is of kind 2 of 2, which has 6 O at 1.94 to 2.07 Å in the perfect crystal.", "r²SCAN": -0.56, "HSE06": -0.57, "PBEsol": -0.53}, {"member": "Al_Ga–F_O(+1)", "note": "The Al has 5 O at 1.85 to 1.98 Å and 1 F at 2.02 Å. The site of Ga that holds Al is of kind 2 of 2, which has 6 O at 1.94 to 2.07 Å in the perfect crystal. The site of O that holds F is of kind 3 of 3, which has 3 Ga at 1.84 to 1.94 Å in the perfect crystal.", "r²SCAN": 0.78, "HSE06": 0.8, "PBEsol": 0.74}, {"member": "Al_Ga–Ga_i(+1)", "note": "The Al has 4 O at 1.72 to 1.83 Å and 1 Ga at 2.60 Å. The site of Ga that holds Al is of kind 1 of 2, which has 4 O at 1.84 to 1.87 Å in the perfect crystal.", "r²SCAN": 0.02, "HSE06": 0.04, "PBEsol": 0.09}, {"member": "Al_Ga–Ga_i(+3)", "note": "The Al has 6 O at 1.79 to 2.14 Å and 1 Ga at 2.49 Å. The empty site of Ga is of kind 1 of 2, which has 4 O at 1.84 to 1.87 Å in the perfect crystal.", "r²SCAN": 1.09, "HSE06": 1.12, "PBEsol": 1.04}, {"member": "Al_Ga–Ge_Ga(+1)", "note": "The Al has 6 O at 1.87 to 1.98 Å. The site of Ga that holds Al is of kind 2 of 2, which has 6 O at 1.94 to 2.07 Å in the perfect crystal. The site of Ga that holds Ge is of kind 1 of 2, which has 4 O at 1.84 to 1.87 Å in the perfect crystal.", "r²SCAN": 0.46, "HSE06": 0.47, "PBEsol": 0.44}, {"member": "Al_Ga–H_i(+1)", "note": "The Al has 6 O at 1.87 to 1.98 Å. The site of Ga that holds Al is of kind 2 of 2, which has 6 O at 1.94 to 2.08 Å in the perfect crystal.", "r²SCAN": 0.36, "HSE06": 0.36, "PBEsol": 0.35}, {"member": "Al_Ga–Hf_Ga(+1)", "note": "The Al has 6 O at 1.86 to 2.04 Å. The site of Ga that holds Al is of kind 2 of 2, which has 6 O at 1.94 to 2.07 Å in the perfect crystal. The site of Ga that holds Hf is of kind 2 of 2, which has 6 O at 1.94 to 2.07 Å in the perfect crystal.", "r²SCAN": 0.48, "HSE06": 0.49, "PBEsol": 0.46}, {"member": "Al_Ga–In_Ga(0)", "note": "The Al has 6 O at 1.86 to 2.00 Å. The site of Ga that holds Al is of kind 2 of 2, which has 6 O at 1.94 to 2.07 Å in the perfect crystal. The site of Ga that holds In is of kind 2 of 2, which has 6 O at 1.94 to 2.07 Å in the perfect crystal.", "r²SCAN": -0.05, "HSE06": -0.05, "PBEsol": -0.05}, {"member": "Al_Ga–Li_Ga(-2)", "note": "The Al has 6 O at 1.80 to 2.09 Å. The site of Ga that holds Al is of kind 2 of 2, which has 6 O at 1.94 to 2.07 Å in the perfect crystal. The site of Ga that holds Li is of kind 2 of 2, which has 6 O at 1.94 to 2.07 Å in the perfect crystal.", "r²SCAN": -1.04, "HSE06": -1.06, "PBEsol": -1.0}, {"member": "Al_Ga–Li_i(+1)", "note": "The Al has 6 O at 1.87 to 1.99 Å. The site of Ga that holds Al is of kind 2 of 2, which has 6 O at 1.94 to 2.07 Å in the perfect crystal.", "r²SCAN": 0.4, "HSE06": 0.41, "PBEsol": 0.39}, {"member": "Al_Ga–Mg_Ga(-1)", "note": "The Al has 6 O at 1.83 to 2.04 Å. The site of Ga that holds Mg is of kind 2 of 2, which has 6 O at 1.94 to 2.08 Å in the perfect crystal. The site of Ga that holds Al is of kind 2 of 2, which has 6 O at 1.94 to 2.08 Å in the perfect crystal.", "r²SCAN": -0.52, "HSE06": -0.53, "PBEsol": -0.5}, {"member": "Al_Ga–O_i(-2)", "note": "The Al has 6 O at 1.76 to 1.98 Å. The site of Ga that holds Al is of kind 2 of 2, which has 6 O at 1.94 to 2.08 Å in the perfect crystal.", "r²SCAN": -1.08, "HSE06": -1.1, "PBEsol": -1.05}, {"member": "Al_Ga–O_i(0)", "note": "The Al has 6 O at 1.84 to 2.02 Å. The site of Ga that holds Al is of kind 2 of 2, which has 6 O at 1.94 to 2.07 Å in the perfect crystal. The site of O that holds O and O is of kind 3 of 3, which has 3 Ga at 1.84 to 1.94 Å in the perfect crystal.", "r²SCAN": 0.0, "HSE06": 0.01, "PBEsol": 0.0}, {"member": "Al_Ga–Si_Ga(+1)", "note": "The Al has 6 O at 1.87 to 2.00 Å. The site of Ga that holds Al is of kind 2 of 2, which has 6 O at 1.94 to 2.07 Å in the perfect crystal. The site of Ga that holds Si is of kind 1 of 2, which has 4 O at 1.84 to 1.87 Å in the perfect crystal.", "r²SCAN": 0.39, "HSE06": 0.39, "PBEsol": 0.38}, {"member": "Al_Ga–Sn_Ga(+1)", "note": "The Al has 6 O at 1.86 to 2.05 Å. The site of Ga that holds Al is of kind 2 of 2, which has 6 O at 1.94 to 2.07 Å in the perfect crystal. The site of Ga that holds Sn is of kind 2 of 2, which has 6 O at 1.94 to 2.07 Å in the perfect crystal.", "r²SCAN": 0.47, "HSE06": 0.47, "PBEsol": 0.45}, {"member": "Al_Ga–Ti_Ga(+1)", "note": "The Al has 6 O at 1.87 to 2.01 Å. The site of Ga that holds Al is of kind 2 of 2, which has 6 O at 1.94 to 2.07 Å in the perfect crystal. The site of Ga that holds Ti is of kind 2 of 2, which has 6 O at 1.94 to 2.07 Å in the perfect crystal.", "r²SCAN": 0.5, "HSE06": 0.51, "PBEsol": 0.48}, {"member": "Al_Ga–Zn_Ga(-1)", "note": "The Al has 6 O at 1.84 to 2.03 Å. The site of Ga that holds Zn is of kind 2 of 2, which has 6 O at 1.94 to 2.07 Å in the perfect crystal. The site of Ga that holds Al is of kind 2 of 2, which has 6 O at 1.94 to 2.07 Å in the perfect crystal.", "r²SCAN": -0.54, "HSE06": -0.55, "PBEsol": -0.52}, {"member": "Al_Ga–Zr_Ga(+1)", "note": "The Al has 6 O at 1.86 to 2.03 Å. The site of Ga that holds Al is of kind 2 of 2, which has 6 O at 1.94 to 2.07 Å in the perfect crystal. The site of Ga that holds Zr is of kind 2 of 2, which has 6 O at 1.94 to 2.07 Å in the perfect crystal.", "r²SCAN": 0.45, "HSE06": 0.46, "PBEsol": 0.44}, {"member": "Al_Ga–v_Ga(-3)", "note": "The Al has 6 O at 1.87 to 1.95 Å. The empty site of Ga is of kind 1 of 2, which has 4 O at 1.84 to 1.87 Å in the perfect crystal. The empty site of Ga is of kind 1 of 2, which has 4 O at 1.84 to 1.87 Å in the perfect crystal.", "r²SCAN": -1.91, "HSE06": -1.96, "PBEsol": -1.86}], "agreement": {"margin": 0.1, "all methods": {"on_each_member's_sign": {"agree": 17, "disagree": 0, "too_close_to_tell": 4}, "on_each_pair's_order": {"agree": 174, "disagree": 0, "too_close_to_tell": 36}}, "HSE06 against r²SCAN": {"on_each_member's_sign": {"agree": 17, "disagree": 0, "too_close_to_tell": 4}, "on_each_pair's_order": {"agree": 176, "disagree": 0, "too_close_to_tell": 34}, "mean_difference": 0.0, "mean_absolute_difference_as_percent_of_the_mean_size": 2.3, "mean_absolute_difference_in_changes_between_members_as_percent_of_their_mean_size": 2.4}, "PBEsol against r²SCAN": {"on_each_member's_sign": {"agree": 17, "disagree": 0, "too_close_to_tell": 4}, "on_each_pair's_order": {"agree": 174, "disagree": 0, "too_close_to_tell": 36}, "mean_difference": 0.00286, "mean_absolute_difference_as_percent_of_the_mean_size": 4.2, "mean_absolute_difference_in_changes_between_members_as_percent_of_their_mean_size": 4.3}}}]}